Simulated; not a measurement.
{"film": "amorphous Ga–Zn oxide (Ga:Zn = 1:5)", "defect": "one added O", "series": "Added O atoms in amorphous Ga–Zn oxide (Ga:Zn = 1:5), from site to site", "method": "Plane-wave PAW DFT in our DFT code, at the one k-point (¼, ¼, ¼) and at the film's own fixed lattice. r²SCAN found the structures, with the middle of a smooth cutoff at 330 eV in the searches and then at 540 eV. HSE06, DD-PBE0 and HISS are single points at those structures, at 510 eV. DD-PBE0 has 1/ε∞ = 0.288 of exact exchange, by the film's calculated ε∞, and HISS is a double range-separated hybrid. An even number of electrons was relaxed without spin, and then tested for a lower magnetic state in r²SCAN, but in the hybrids only at a peroxide's saddles with a narrow gap. \"HSE06, relaxed\" is no single point, but has each structure converged again in HSE06. At each charge DFT relaxed starting structures about the site. Where a first round of those gave a form of the wanted sort, with an even number of electrons, a learned potential proposed more. The lowest form of that sort was taken, which needn't be the lowest in the cell. Where hops were searched, it then settled, step by step, into any lower minimum that it reaches with its charge kept, either over less than 0.2 eV or, if that minimum is no hop away, by a way no higher than its lowest hop. The film wasn't annealed about it. At −2 the added O is an oxide ion like the rest, and is taken to be the one that is left over when all O are matched to the perfect film's sites by the least movement. At 0 two O are bonded, as a peroxide. The first starts lay within about 3.5 Å of the chosen O, and were followed wherever they relaxed to. The charge −1, which has one hole within 4.2 Å of the added O, was searched from their forms. A single hole counts as trapped if two atoms have at least 0.45 of its spin in r²SCAN, by Hirshfeld's moments. r²SCAN tends to spread a hole, and to distort the film too little about it. It may find none where a hybrid would, and the hybrids' single points may bind one too weakly. That, or a missed form, would make the correlation energy U too low. So a hole was also relaxed in HSE06 directly, with the metals pushed back from one O near the defect, and the spin set there. It began from r²SCAN's lowest minimum, or from the form with no hole, and r²SCAN's starts may include its result. In \"HSE06, relaxed\", levels and comparisons between sites take the lower of the two forms, unless that hole went over 4.2 Å away. Where it's over 0.1 eV the lower, those comparisons leave out the other methods' values that involve this charge, as a film's means always do. They leave out those values in every method where HSE06's hole didn't stay at the defect, and r²SCAN's lies over 0.2 eV above one that spread or went elsewhere. A hop moves the defect by over 1.5 Å, or changes which anions are bonded to each other. It keeps its charge all the way, and in r²SCAN has a barrier back of at least 0.15 eV. Ways on which the charge leaves for a band weren't aimed at, and don't count. An oxide ion often moves by pushing on the next, so any O within 3 Å of it may make that move. But where the spare's own place moves no more than 1.5 Å, it's called a rearrangement, and isn't ranked among the ion's hops. A peroxide's paths were searched without spin, so a lower one on which its two holes part would be missed. A hop's barrier is r²SCAN's highest saddle over the start, with no zero-point energy or correction for images. Where it has several, those within 0.1 eV of that one were tested too, and some lower ones, as where its prefactor is large. So was every saddle at which a peroxide's bond is over 1.6 Å long, or shared with a third O, as the hybrids raise those. Its rate adds the waiting time over any of them that lengthens the wait by a quarter or more in some method. An untested one may still be the slowest. A rate is along that one way, and counts no time in any minimum but the start. A hop's end may fall further. A single hop may be undone, so these aren't the activation energies of diffusion. Climbing-image nudged elastic bands (NEBs) ran towards the likeliest neighbouring minima. A saddle was sought at each hump, and any that converged was relaxed down both sides, until saddles, or NEBs with no hump, joined the two ends, or a few rounds had run. The lowest hops found are given, with each sort of end in turn. Rates are from harmonic transition-state theory with quantum modes and no thermal expansion, times Skodje and Truhlar's tunnelling factor for a parabolic barrier. A prefactor is one saddle's rate divided by exp(−barrier/kT), so it includes the zero-point energy, which the barrier leaves out. Every method's rate has r²SCAN's prefactor, in which any other mode within 15 cm⁻¹ of zero counts as 15. The modes are the whole cell's, at the lower cutoff. Structures and charges are r²SCAN's. A way that was still unjoined after a few rounds of NEBs was dropped, unless those put it under every joined hop, in which case more were run. In, Ga and Zn count as bonded to O, F or N within 2.65, 2.35 and 2.5 Å, and to Cl within 0.35 more. Two anions are bonded within 2.1 Å, or 2.3 with Cl. A metal's count of O leaves out an added O₂. Its bond to O is broken or made if it passes that length by 0.15 Å on both sides.", "film's_making": "The film is modelled by 7 cubic, periodic and stoichiometric cells of 150 atoms, with no surface and no hydrogen of their own. A learned potential cooled each from a melt, at 30 K/ps from 1,900 to 700 K, at no pressure. Most compositions were cooled more slowly, but those like this one then tend to crystallise. 1 more of this film's cells was dropped for beginning to crystallise. r²SCAN relaxed the cells to zero pressure, though a cube keeps a shear stress of about 1 GPa, and aged them: it put a vacancy (neutral, and +2) or a proton at each O, or a hydride beside each metal atom, relaxed, undid that and relaxed again, and kept any form that was over 0.04 eV lower with no O–O or metal–metal bond. A wider search can still find lower ones. A sputtered or ALD film isn't made so, and its structure may differ.", "known_errors": "At 14 sites of seven such defects in two compositions, r²SCAN's search was repeated with about twice the starts and paths. Two, of F and Cl in an O's place, found lower starts and hadn't ended. Of the others' 14 lowest barriers, eight stayed within 0.05 eV, and six fell, by 3 to 23%, so a lower hop is often missed. Converged again in cells four times as large, in r²SCAN at the lower cutoff, 13 barriers moved by 0.06 eV (root mean square; 4% of their mean), and one of them by about 20%. Another, which moves 26 atoms, didn't converge there. At the same structures, 94 r²SCAN barriers, none of them O₂'s, differed in VASP by 0.05 eV (root mean square; 4% of their mean), and the oxide ion's by 9%. Against the RPA at the same structures, 131 barriers of F, Cl, N₂ and the oxide ion differed by 8% in r²SCAN, 4% in HSE06, 5% in DD-PBE0 and 14% in HISS (root mean squares, over their mean of 1.3 eV). But 31 of a peroxide were on average 5% under the RPA's in r²SCAN, and 28% over it in HSE06, 33% in DD-PBE0 and 55% in HISS. These defects' prefactors weren't tested, and nor was the harmonic approximation.", "lab_check": "We know of no measured barrier or rate that is surely this defect's, so these values are unchecked.", "cell": {"atoms": "Ga12 Zn60 O78", "side_Å": 12.24, "film's_density_g/cm³": 5.27}, "site": "cell 6, site 91, an O that was chosen at random, apart from its cell's others", "charges": [{"charge": "−2", "start": {"it_is": "an oxide ion", "its_anions": [{"atom": "O", "its_metals_(and_how_many_O_each_has)": "Ga at 1.94 Å (5 O), Zn at 1.94 Å (4 O), Zn at 1.96 Å (4 O), Zn at 2.27 Å (5 O)", "Bader_charge_e": -1.32}]}, "other_charges'_lowest_forms,_with_electrons_at_the_conduction_edge": {"0": {"away_Å": 1.4, "over_this_start,_with_that_move_but_no_barrier_eV": {"r²SCAN": 1.82, "HSE06": 2.3, "DD-PBE0": 3.2, "HISS": 3.07, "HSE06, relaxed": 2.31}}, "−1": {"away_Å": 0.6, "over_this_start,_with_that_move_but_no_barrier_eV": {"r²SCAN": 1.27, "HSE06": 1.82, "DD-PBE0": 2.31, "HISS": 2.37, "HSE06, relaxed": 1.79}}}, "search": "22 relaxations at neighbouring places, 20 NEBs and 20 saddles, some of which may be the same", "hops": [{"hop": "the spare oxide ion moves on", "the_spare's_place_moves,_whichever_O_takes_it,_by_Å": 4.43, "saddles_on_the_way": 2, "film's_change": {"furthest_move": "O by 1.71 Å", "move_over_0.5_Å": "4 O and 1 Zn", "bonds_broken": "1 Ga–O and 4 Zn–O", "bonds_made": "1 Ga–O and 4 Zn–O"}, "saddle": {"its_unstable_mode_moves_most": "O", "moving_O's_metals": "Zn at 1.94 Å (4 O), Zn at 1.97 Å (5 O), Zn at 2.03 Å (4 O), Zn at 2.10 Å (5 O)", "atoms_within_3.5_Å_of_the_moving_O_xyz": "O 0.00 0.00 0.00; Zn 1.24 1.35 0.64; Zn 0.77 -1.42 -1.13; Zn -1.39 0.75 1.28; Zn 0.25 -1.31 1.63; O 1.97 -1.79 0.65; O 0.07 1.65 2.19; O -0.97 -2.43 -1.06; Ga -1.85 1.21 -1.83; O -1.95 -0.98 1.87; O -2.60 1.38 -0.12; O 1.86 2.28 -0.87; Zn -2.25 -2.16 0.29; O 1.08 -0.17 -3.09; O -0.48 2.34 -2.32; O 2.62 0.80 2.06; Zn 1.39 1.68 -2.72", "imaginary_wavenumber_cm⁻¹": 35}, "end": {"it_is": "an oxide ion", "its_anions": [{"atom": "O", "its_metals_(and_how_many_O_each_has)": "Ga at 1.90 Å (5 O), Zn at 2.03 Å (4 O), Zn at 2.04 Å (5 O), Zn at 2.07 Å (5 O)", "Bader_charge_e": -1.32}]}, "end_over_the_start_eV": {"r²SCAN": 0.28, "HSE06": 0.3, "DD-PBE0": 0.29, "HISS": 0.27, "HSE06, relaxed": 0.3}, "barrier_eV": {"r²SCAN": 0.78, "HSE06": 0.81, "DD-PBE0": 0.81, "HISS": 0.83}, "barrier's_range_across_methods": {"eV": 0.06, "percent_of_their_mean": 7}, "zero-point_change_eV": -0.02, "rates": {"100 °C": {"prefactor_THz": 16.0, "log10_of_the_rate_per_second": {"r²SCAN": 2.7, "HSE06": 2.3, "DD-PBE0": 2.2, "HISS": 2.0}, "range_in_decades": 0.7}, "250 °C": {"prefactor_THz": 16.0, "log10_of_the_rate_per_second": {"r²SCAN": 5.7, "HSE06": 5.4, "DD-PBE0": 5.4, "HISS": 5.2}, "range_in_decades": 0.5}, "400 °C": {"prefactor_THz": 16.0, "log10_of_the_rate_per_second": {"r²SCAN": 7.4, "HSE06": 7.2, "DD-PBE0": 7.1, "HISS": 7.0}, "range_in_decades": 0.4}}, "notes": ["At the saddle, a run in relaxed HSE06 failed."]}, {"hop": "the spare oxide ion moves on", "the_spare's_place_moves,_whichever_O_takes_it,_by_Å": 4.42, "saddles_on_the_way": 5, "film's_change": {"furthest_move": "O by 2.22 Å", "move_over_0.5_Å": "8 O, 9 Zn and 1 Ga", "bonds_broken": "3 Ga–O and 12 Zn–O", "bonds_made": "11 Zn–O"}, "saddle": {"its_unstable_mode_moves_most": "O", "moving_O's_metals": "Zn at 1.86 Å (4 O), Zn at 1.88 Å (4 O), Zn at 1.91 Å (4 O)", "atoms_within_3.5_Å_of_the_moving_O_xyz": "O 0.00 0.00 0.00; Zn 0.55 -1.67 -0.62; Zn -0.45 1.54 -0.99; Zn 0.78 0.66 1.62; Zn 2.13 0.83 -1.29; O 2.32 1.49 0.63; O -2.42 -1.63 -0.39; O -0.68 1.80 2.24; O -1.88 0.76 -2.19; O 2.15 -1.09 -1.78; Zn -3.00 0.12 -0.63; O 1.53 -0.92 2.53; O 0.74 1.68 -2.58; O -0.37 -2.46 -2.28; Zn -1.72 -1.19 -2.68; Ga -1.99 -2.57 1.08; Zn -1.93 2.70 1.07", "imaginary_wavenumber_cm⁻¹": 81}, "end": {"it_is": "an oxide ion", "its_anions": [{"atom": "O", "its_metals_(and_how_many_O_each_has)": "Zn at 1.91 Å (4 O), Zn at 1.91 Å (4 O), Zn at 1.97 Å (4 O), Zn at 2.00 Å (4 O)", "Bader_charge_e": -1.27}]}, "end_over_the_start_eV": {"r²SCAN": 0.79, "HSE06": 0.78, "DD-PBE0": 0.74, "HISS": 0.62, "HSE06, relaxed": 0.78}, "barrier_eV": {"r²SCAN": 1.46, "HSE06": 1.51, "DD-PBE0": 1.51, "HISS": 1.54, "HSE06, relaxed": 1.51}, "barrier's_range_across_methods": {"eV": 0.09, "percent_of_their_mean": 6}, "zero-point_change_eV": -0.02, "rates": {"100 °C": {"prefactor_THz": 43.0, "log10_of_the_rate_per_second": {"r²SCAN": -6.0, "HSE06": -6.8, "DD-PBE0": -6.8, "HISS": -7.2, "HSE06, relaxed": -6.8}, "range_in_decades": 1.1}, "250 °C": {"prefactor_THz": 44.0, "log10_of_the_rate_per_second": {"r²SCAN": -0.4, "HSE06": -0.9, "DD-PBE0": -0.9, "HISS": -1.2, "HSE06, relaxed": -0.9}, "range_in_decades": 0.8}, "400 °C": {"prefactor_THz": 44.0, "log10_of_the_rate_per_second": {"r²SCAN": 2.7, "HSE06": 2.3, "DD-PBE0": 2.3, "HISS": 2.1, "HSE06, relaxed": 2.3}, "range_in_decades": 0.6}}, "notes": ["Much of the cell rearranges on the way, so its barrier and prefactor may depend strongly on the cell's size."]}], "barriers_of_the_other_hops_that_were_found,_in_r²SCAN_at_the_lower_cutoff_eV": [1.48, 1.81, 1.88, 2.47], "notes": ["r²SCAN's search also met a minimum 0.44 eV under the start, with the defect 4.1 Å away and 30 of the atoms moved by over 0.5 Å. That may be a gain of the film's own."]}, {"charge": "0", "start": {"it_is": "a peroxide ion", "bonds": ["O–O at 1.498 Å"], "its_anions": [{"atom": "O", "its_metals_(and_how_many_O_each_has)": "Zn at 2.01 Å (4 O), Zn at 2.05 Å (5 O), Zn at 2.08 Å (4 O)", "Bader_charge_e": -0.75}, {"atom": "O", "its_metals_(and_how_many_O_each_has)": "Zn at 2.00 Å (4 O), Zn at 2.14 Å (5 O)", "Bader_charge_e": -0.68}]}, "other_charges'_lowest_forms,_with_electrons_at_the_conduction_edge": {"−1": {"away_Å": 1.7, "over_this_start,_with_that_move_but_no_barrier_eV": {"r²SCAN": -0.55, "HSE06": -0.48, "DD-PBE0": -0.88, "HISS": -0.7, "HSE06, relaxed": -0.52}}, "−2": {"away_Å": 1.4, "over_this_start,_with_that_move_but_no_barrier_eV": {"r²SCAN": -1.82, "HSE06": -2.3, "DD-PBE0": -3.2, "HISS": -3.07, "HSE06, relaxed": -2.31}}}, "search": "36 relaxations at neighbouring places, 11 NEBs and 19 saddles, some of which may be the same", "hops": [{"hop": "the O–O bond passes to another pair of O", "saddles_on_the_way": 1, "film's_change": {"furthest_move": "O by 1.05 Å", "move_over_0.5_Å": "2 O and 1 Zn", "bonds_broken": "1 Zn–O", "bonds_made": "1 Zn–O"}, "saddle": {"its_unstable_mode_moves_most": "O", "bonds": ["O–O at 1.925 Å", "O–O at 2.073 Å"], "its_anions": [{"atom": "O", "its_metals_(and_how_many_O_each_has)": "Ga at 1.82 Å (4 O), Zn at 2.02 Å (4 O), Zn at 2.14 Å (5 O)", "Bader_charge_e": -1.0}, {"atom": "O", "its_metals_(and_how_many_O_each_has)": "Zn at 1.94 Å (4 O), Zn at 1.95 Å (4 O), Zn at 1.98 Å (4 O), Zn at 2.49 Å (5 O)", "Bader_charge_e": -1.07}, {"atom": "O", "its_metals_(and_how_many_O_each_has)": "Zn at 2.01 Å (5 O), Zn at 2.06 Å (5 O)", "Bader_charge_e": -0.68}], "moving_O's_metals": "Zn at 2.01 Å (5 O), Zn at 2.06 Å (5 O)", "atoms_within_3.5_Å_of_the_moving_O_xyz": "O 0.00 0.00 0.00; O 0.92 -1.60 0.54; Zn 0.97 1.74 0.23; Zn -1.16 -1.70 0.09; O -1.41 1.46 -0.43; Ga 1.52 -0.59 1.93; Zn 1.47 0.44 -2.18; O -2.31 -0.84 1.44; O -0.31 -0.04 -2.87; O 2.49 0.86 1.28; Zn -2.64 1.04 1.02; O -0.57 -2.54 -1.56; Zn -1.96 0.85 -2.20; O 1.52 2.33 -1.51; O 0.22 -0.43 3.25; O 0.07 3.04 1.36; O 2.91 -0.65 -1.59; Zn 2.40 -2.32 -0.64", "imaginary_wavenumber_cm⁻¹": 290}, "end": {"it_is": "a peroxide ion", "bonds": ["O–O at 1.512 Å"], "its_anions": [{"atom": "O", "its_metals_(and_how_many_O_each_has)": "Ga at 1.86 Å (4 O), Zn at 2.08 Å (4 O), Zn at 2.46 Å (5 O)", "Bader_charge_e": -0.75}, {"atom": "O", "its_metals_(and_how_many_O_each_has)": "Zn at 2.05 Å (5 O), Zn at 2.06 Å (5 O)", "Bader_charge_e": -0.68}]}, "end_over_the_start_eV": {"r²SCAN": 0.39, "HSE06": 0.42, "DD-PBE0": 0.43, "HISS": 0.48, "HSE06, relaxed": 0.41}, "barrier_eV": {"r²SCAN": 0.89, "HSE06": 1.31, "DD-PBE0": 1.4, "HISS": 1.64, "HSE06, relaxed": 1.3}, "barrier's_range_across_methods": {"eV": 0.76, "percent_of_their_mean": 58}, "zero-point_change_eV": -0.05, "rates": {"100 °C": {"prefactor_THz": 54.0, "log10_of_the_rate_per_second": {"r²SCAN": 1.8, "HSE06": -4.0, "DD-PBE0": -5.2, "HISS": -8.4, "HSE06, relaxed": -3.8}, "range_in_decades": 10.2}, "250 °C": {"prefactor_THz": 44.0, "log10_of_the_rate_per_second": {"r²SCAN": 5.1, "HSE06": 1.0, "DD-PBE0": 0.1, "HISS": -2.2, "HSE06, relaxed": 1.1}, "range_in_decades": 7.3}, "400 °C": {"prefactor_THz": 41.0, "log10_of_the_rate_per_second": {"r²SCAN": 7.0, "HSE06": 3.8, "DD-PBE0": 3.1, "HISS": 1.3, "HSE06, relaxed": 3.9}, "range_in_decades": 5.7}}}], "barriers_of_the_other_hops_that_were_found,_in_r²SCAN_at_the_lower_cutoff_eV": [1.64], "notes": ["In r²SCAN, HSE06, DD-PBE0, HISS and relaxed HSE06, another charge's lowest form lies under the top of every hop that was found, so it may sooner change its charge in a film that has free electrons. Doing so in place may take more."]}], "note_on_the_runs": "A run of rough relaxations has up to four, with the time of all and the steps of the longest.", "run_times": ["rough r²SCAN relaxations of a search, in our DFT code, 15 runs (151 atoms): 264 to 1,230 s each on 4 vCPUs (AMD EPYC, Intel Xeon).", "rough r²SCAN bands, with their saddles and descents, in our DFT code, 31 runs (151 atoms): 158 to 2,593 s each on 4 vCPUs (AMD EPYC, AMD EPYC 9755, Intel Xeon).", "r²SCAN saddle search and single point, in our DFT code, 3 runs (151 atoms): 153 to 486 s each on 8 vCPUs (AMD EPYC).", "single points in HSE06, DD-PBE0, HISS, with the search for lower states, in our DFT code, 6 runs (151 atoms): 35 to 52 s each on one H100.", "r²SCAN relaxation and single point, in our DFT code, 3 runs (151 atoms): 131 to 192 s each on 8 vCPUs (AMD EPYC, Intel Xeon).", "HSE06 relaxation and single point, in our DFT code, 3 runs (151 atoms): 18 to 28 s each on one H100.", "the whole cell's rough r²SCAN force constants, by finite differences, in our DFT code, 5 runs (151 atoms): 131 to 184 s each on one H100.", "HSE06 saddle search and single point, in our DFT code, 2 runs (151 atoms): 23 to 26 s each on one H100."]}